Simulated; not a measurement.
{"formula": "Ca2LaNbO6", "space_group": "Pc", "property": "Bader charges", "method": {"name": "r²SCAN, with Bader's analysis of the density", "program": "our DFT code", "known_error": "In our tests on over 100 crystals, our DFT code's and VASP's mean charges of an element differed by 0.01 e in the median, and by about 0.3 e at most, in perchlorates, where our DFT code's match a calculation with all the electrons."}, "notes": ["A Bader charge is not an oxidation state: in a salt it's usually smaller, and in an alloy it also counts how the atoms share the space.", "Our own script averages the atoms' charges, and gives any maximum of the density on a bond between two like atoms of a non-metal or metalloid to those atoms.", "The remaining notes are on the crystal's structure and ground state.", "In a wide-gap oxide of Ti, V, Nb, Ta, Mo or W, the gap in r²SCAN is typically 0 to 15% below the measured edge of absorption, by our tests."], "values": {"mean_charges_e": {"Ca": 1.59, "La": 2.14, "Nb": 2.85, "O": -1.36}, "mean_basin_volumes_Å3": {"Ca": 11.7, "La": 18.3, "Nb": 8.8, "O": 14.3}}, "structure": {"cell": {"a": 5.658, "b": 5.903, "c": 9.924, "beta": 124.66}, "sites": [["Ca", "2a", 0, 0.1942, 0], ["Ca", "2a", 0.2284, 0.2478, 0.7461], ["La", "2a", 0.461, 0.3036, 0.4913], ["Nb", "2a", 0.7265, 0.2474, 0.2437], ["O", "2a", 0.0674, 0.0676, 0.2998], ["O", "2a", 0.3893, 0.4273, 0.1934], ["O", "2a", 0.4823, 0.0314, 0.6762], ["O", "2a", 0.617, 0.2978, 0.0165], ["O", "2a", 0.8454, 0.1949, 0.4751], ["O", "2a", 0.9694, 0.4706, 0.8139]], "relaxed_in": "r²SCAN", "starting_structure": "a guess, made by putting other elements into another crystal's structure, and relaxing or resizing it with learned potentials"}, "ground_state": {"method": "r²SCAN", "program": "our DFT code", "energy_above_hull_meV_per_atom": 0, "magnetic_order": "none"}, "run_times": {"this_property": ["Our DFT code, r²SCAN single point with Bader charges (20 atoms, 150 k-points): 17 s on 16 vCPUs (AMD EPYC)."]}}